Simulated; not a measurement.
{"material": "P-6m2 TaN(10-11) on P-3m1 Ag₂BaS₂(0001)", "family": "metals on semiconductors and insulators", "design": {"substrate": "Ag2BaS2", "film": "TaN P-6m2", "fit": 1}, "method": "One abrupt interface between two stoichiometric slabs in vacuum, at 0 K, with the film strained to the substrate. Indices are on the axes of each space group's standard setting. Each crystal was relaxed beforehand in r²SCAN+rVV10 in VASP. The learned potential PET-MAD ranked its faces and endings, and with D3 chose the arrangement, and but for magnetic metals and some other magnets set the film's thinning and inner displacements and each slab's far face, which DFT holds as they are. r²SCAN+rVV10 in our DFT code (PAW, 480 eV, dipole correction) relaxed up to 6 Å on each side of the interface, and the same atoms of each slab alone, for up to three pairs of endings. The values are those of the pair with the highest work of separation less the cost of its two cuts, which is the potential's less what the bare slabs gain in DFT. Band edges are those of the unstrained bulk crystals in HSE06, plus any spin–orbit shift from r²SCAN in VASP, lined up by the atoms' potentials in each slab's middle, and followed to the interface along any field there.", "check_against_measurements": {"summary": "The barriers were compared with published measurements on 249 pairs, whatever face was measured and with a pair's two barriers related by its measured gap, and were 0.45 eV off for electrons and 0.53 for holes (root mean square), with the largest misses on wide gaps. Their differences between two substrates under one metal beat predicting none, though for electrons only narrowly without the gaps of over 5 eV, but those between two metals on one substrate didn't: they were 0.44 eV off against 0.38, though 70% of those measured at 0.2 eV or more had the right sign. The works were compared with those of 62 pairs, mostly from liquid drops on ceramics or glass and then raised by 28% (the median by which the solid metals' calculated surface energies exceed their liquids' measured surface tensions), and were 0.76 J/m² too high on average, most of all on nitrides, SiC and diamond, and their differences were worse than predicting none (1.04 against 0.54 J/m²). The dipole is unchecked. Where two metals' barriers were calculated to differ by 0.65 eV or more, the measured difference was typically a third of that, so a ranking of metals is the calculation's, and may not hold in real contacts. The 25 electron barriers that were calculated at 0.6 eV or less, with 1.5 eV or more for holes, were 0.5 eV too low on average. About a fifth of the library was added after this comparison: most of its magnets, ordered alloys and semimetals, every crystal of over 24 atoms, and those with Pr, Nd or a noble gas. Eleven electron barriers with those metals, seven of them Cr's, were then 0.77 eV off, or 0.43 without Cr on BN, which was 2.2 eV too low. Three more were stopped unfinished.", "properties": {"electron barrier": {"bar": "missed, with an error in a change of substrate of 0.63 eV, against a bar of 0.40 and 1.31 for predicting no change", "least_change_taken_as_resolved": "0.65 eV"}, "hole barrier": {"bar": "missed, with an error in a change of substrate of 0.80 eV, against a bar of 0.40 and 1.71 for predicting no change", "least_change_taken_as_resolved": "0.8 eV"}}, "failed": {"a barrier's change between two metals on one substrate": "an error of 0.44 eV, against a bar of 0.40 and 0.38 for predicting no change", "work of separation": "an error in a change of 1.04 J/m², against a bar of 0.45 and 0.54 for predicting no change"}}, "known_limit": "Against measurements of liquid metals on crystals with a gap, this method's works of separation did worse than predicting no change. They are those of ideal, clean faces, and can be many times the measured ones, above all on diamond, SiC and nitrides.", "warnings": ["Nothing tests how far the two crystals would react in time, or whether this interface could be grown. Other faces, endings or oxygen contents can give very different values."], "caution": "Some of these results are doubtful; see the notes after them.", "substrate": {"formula": "Ag2BaS2", "space_group": "P-3m1", "lattice_lengths_A": [4.353, 4.353, 7.203], "face": "(0001)", "cells_in_the_ending": 1, "outer_planes_before_relaxing": "Ag, S at 0.9 Å, Ba at 2.7 Å", "on_the_relaxed_bare_face": "each element's outermost atom lies at a depth of 0.0 Å for Ag, 0.5 Å for S and 2.4 Å for Ba", "hse06_gap_eV": 1.99, "r2scan_rvv10_gap_without_spin_orbit_coupling_eV": 1.36, "spin_orbit_coupling_included": true, "bare_ionisation_energy_eV": 5.6, "bare_electron_affinity_eV": 3.61}, "film": {"formula": "TaN", "space_group": "P-6m2", "lattice_lengths_A": [2.931, 2.931, 2.881], "face": "(10-11)", "cells_in_the_ending": 1, "outer_planes_before_relaxing": "Ta, N at 0.3 Å, Ta at 1.9 Å, N at 2.2 Å", "on_the_relaxed_bare_face": "each element's outermost atom lies at a depth of 0.0 Å for Ta and 0.4 Å for N", "note": "The lattice lengths are the unstrained crystal's, and the bare levels the strained film's.", "bare_work_function_eV": 4.49}, "fit": "6 cells of TaN(10-11) on 4 of Ag₂BaS₂(0001), with [10-1-2] along [1-100], in 65.6 Å² and 164 atoms; the film is strained by −1.0% and −1.8% in the plane and +0.9% along its normal", "values": {"electron_barrier_eV": -0.05, "hole_barrier_eV": 2.04, "work_of_separation_J_per_m2": 2.42, "shortest_distance_across_A": 2.58, "interface_dipole_eV": 0.93}, "standard_errors": {"electron_barrier_eV": 0.2, "hole_barrier_eV": 0.2, "interface_dipole_eV": 0.2}, "definitions": {"electron_barrier_eV": "The substrate's conduction edge less the Fermi level.", "hole_barrier_eV": "The Fermi level less the substrate's valence edge.", "work_of_separation_J_per_m2": "The energy to part the interface into two relaxed slabs, with the film still strained.", "shortest_distance_across_A": "The shortest distance between an atom of the substrate and one of the film.", "interface_dipole_eV": "How far joining raises the film's levels against the substrate's, from where a common vacuum level puts them.", "standard_errors": "Rough allowances for tied endings, a field in a slab, charge in r²SCAN's bands or a semimetal's gap on the k-mesh. They aren't statistical, and leave out the method's own error."}, "search": ["the learned potential PET-MAD, with D3's dispersion, relaxed 32 placings, and has a work of separation of 2.13 J/m² for this one", "Ag₂BaS₂ ends, before relaxing and in one cell of its face, in Ag, S at 0.9 Å, Ba at 2.7 Å", "TaN ends, before relaxing and in one cell of its face, in Ta, N at 0.3 Å, Ta at 1.9 Å, N at 2.2 Å"], "other_endings": [], "bonding": "shortest distance across 2.58 Å (Ta–S, the film's atom first); contacts within 1.17 times their covalent radii and 0.7 Å of both atoms' shortest: Ta–S 6.1 per nm² at 2.58–2.64 Å, Ta–Ag 18.3 per nm² at 2.87–3.11 Å", "structure": {"cell_A": [[0.0, 7.539, 0.0], [-8.705, 0.0, 0.0], [0.0, 0.0, 53.76]], "symbols": "Ag S Ba S Ag Ag S Ba S Ag Ag S Ba S Ag Ag S Ba S Ag Ag S Ba S Ag Ag S Ba S Ag Ag S Ba S Ag Ag S Ba S Ag Ag S Ba S Ag Ag S Ba S Ag Ag S Ba S Ag Ag S Ba S Ag Ag S Ba S Ag Ag S Ba S Ag Ag S Ba S Ag Ag S Ba S Ag N Ta N Ta N Ta N Ta N Ta N Ta N Ta N Ta N Ta N Ta N Ta N Ta N Ta N Ta N Ta N Ta N Ta N Ta N Ta N Ta N Ta N Ta N Ta N Ta N Ta N Ta N Ta N Ta N Ta N Ta N Ta N Ta N Ta N Ta N Ta N Ta N Ta N Ta N Ta N Ta N Ta N Ta", "substrate_atoms": 80, "positions_from_the_learned_potential_A": [[-2.17, 1.26, 6.58], [-4.35, 2.51, 7.05], [-4.35, 0.0, 8.98], [-2.17, 1.26, 10.82], [-4.35, 2.51, 11.71], [-2.18, 1.26, 13.49], [-4.35, 2.51, 14.36], [-4.35, -0.0, 16.2], [-2.18, 1.26, 18.04], [-4.35, 2.51, 18.91], [-2.18, 1.26, 20.69], [-4.35, 2.51, 21.56], [-4.35, -0.0, 23.4], [-2.18, 1.26, 25.25], [-4.35, 2.51, 26.11], [-2.18, 1.26, 27.89], [-4.45, 2.58, 28.79], [-4.33, 7.54, 30.37], [-2.23, 1.25, 32.08], [-3.98, 2.93, 33.42], [-4.35, 5.02, 6.58], [-6.53, 6.28, 7.05], [-6.53, 3.77, 8.98], [-4.35, 5.02, 10.82], [-6.53, 6.28, 11.71], [-4.35, 5.03, 13.49], [-6.53, 6.28, 14.36], [-6.53, 3.77, 16.2], [-4.35, 5.03, 18.04], [-6.53, 6.28, 18.91], [-4.35, 5.03, 20.69], [-6.53, 6.28, 21.56], [-6.53, 3.77, 23.4], [-4.35, 5.03, 25.25], [-6.53, 6.28, 26.11], [-4.35, 5.03, 27.89], [-6.58, 6.2, 28.83], [-6.65, 3.75, 30.84], [-4.3, 5.01, 32.08], [-5.55, 6.8, 33.44], [-6.53, 1.26, 6.58], [-8.7, 2.51, 7.05], [-8.7, 0.0, 8.98], [-6.53, 1.26, 10.82], [0.0, 2.51, 11.71], [-6.53, 1.26, 13.49], [0.0, 2.51, 14.36], [0.0, 0.0, 16.2], [-6.53, 1.26, 18.04], [0.0, 2.51, 18.91], [-6.53, 1.26, 20.69], [0.0, 2.51, 21.56], [0.0, 0.0, 23.4], [-6.53, 1.26, 25.25], [0.0, 2.51, 26.11], [-6.53, 1.26, 27.89], [-8.65, 2.43, 28.83], [-8.58, 7.52, 30.84], [-6.95, 1.63, 33.34], [-0.99, 3.04, 33.44], [-8.7, 5.02, 6.58], [-2.17, 6.28, 7.05], [-2.17, 3.77, 8.98], [-8.7, 5.02, 10.82], [-2.18, 6.28, 11.71], [0.0, 5.03, 13.49], [-2.18, 6.28, 14.36], [-2.18, 3.77, 16.2], [0.0, 5.03, 18.04], [-2.18, 6.28, 18.91], [0.0, 5.03, 20.69], [-2.18, 6.28, 21.56], [-2.18, 3.77, 23.4], [0.0, 5.03, 25.25], [-2.18, 6.28, 26.11], [0.0, 5.03, 27.89], [-2.08, 6.35, 28.79], [-2.19, 3.78, 30.37], [-8.32, 5.39, 33.34], [-2.56, 6.71, 33.42], [-4.0, 2.37, 47.18], [-2.55, 3.87, 46.94], [-4.0, 4.43, 45.34], [-4.0, 2.27, 45.04], [-2.55, 2.78, 43.41], [-4.0, 4.38, 43.12], [-2.55, 4.89, 41.53], [-2.55, 2.73, 41.21], [-4.0, 3.23, 39.62], [-2.55, 4.84, 39.29], [-2.55, 1.57, 37.69], [-4.01, 3.19, 37.36], [-2.55, 3.67, 35.89], [-1.1, 5.28, 35.42], [-5.45, 6.14, 47.18], [-4.0, 0.1, 46.94], [-5.45, 0.66, 45.34], [-5.45, 6.04, 45.04], [-4.0, 6.55, 43.41], [-5.45, 0.61, 43.12], [-4.0, 1.12, 41.53], [-4.0, 6.5, 41.21], [-5.45, 7.0, 39.63], [-4.0, 1.08, 39.29], [-4.0, 5.34, 37.69], [-5.46, 6.95, 37.37], [-4.0, 7.44, 35.89], [-2.54, 1.54, 35.44], [-6.9, 2.37, 47.18], [-5.45, 3.87, 46.94], [-6.9, 4.43, 45.34], [-6.9, 2.27, 45.04], [-5.45, 2.78, 43.41], [-6.9, 4.38, 43.12], [-5.45, 4.89, 41.53], [-5.45, 2.73, 41.21], [-6.9, 3.23, 39.63], [-5.45, 4.84, 39.29], [-5.45, 1.56, 37.7], [-6.9, 3.17, 37.37], [-5.48, 3.66, 35.84], [-4.01, 5.31, 35.45], [-8.36, 6.14, 47.18], [-6.9, 0.1, 46.94], [-8.35, 0.66, 45.34], [-8.35, 6.04, 45.04], [-6.9, 6.55, 43.41], [-8.35, 0.61, 43.12], [-6.9, 1.12, 41.53], [-6.9, 6.5, 41.21], [-8.35, 7.0, 39.63], [-6.9, 1.07, 39.3], [-6.9, 5.32, 37.71], [-8.36, 6.94, 37.37], [-6.92, 7.4, 35.88], [-5.45, 1.51, 35.42], [-1.1, 2.37, 47.18], [-8.35, 3.87, 46.94], [-1.1, 4.43, 45.34], [-1.1, 2.27, 45.04], [-8.35, 2.78, 43.41], [-1.1, 4.38, 43.12], [-8.36, 4.89, 41.53], [-8.36, 2.73, 41.21], [-1.1, 3.23, 39.63], [-8.36, 4.84, 39.3], [-8.35, 1.55, 37.71], [-1.1, 3.18, 37.37], [-8.34, 3.63, 35.88], [-6.92, 5.28, 35.45], [-2.55, 6.14, 47.18], [-1.1, 0.1, 46.94], [-2.55, 0.66, 45.34], [-2.55, 6.04, 45.04], [-1.1, 6.55, 43.41], [-2.55, 0.61, 43.12], [-1.1, 1.12, 41.53], [-1.1, 6.5, 41.21], [-2.55, 7.0, 39.62], [-1.1, 1.07, 39.3], [-1.1, 5.33, 37.7], [-2.54, 6.96, 37.36], [-1.08, 7.43, 35.84], [-8.34, 1.5, 35.46]], "relaxed_positions_A": [[-2.17, 1.26, 6.58], [-4.35, 2.51, 7.05], [-4.35, 0.0, 8.98], [-2.17, 1.26, 10.82], [-4.35, 2.51, 11.71], [-2.18, 1.26, 13.49], [-4.35, 2.51, 14.36], [-4.35, 0.0, 16.2], [-2.18, 1.26, 18.04], [-4.35, 2.51, 18.91], [-2.18, 1.26, 20.69], [-4.35, 2.51, 21.56], [-4.35, 0.0, 23.4], [-2.18, 1.26, 25.25], [-4.35, 2.51, 26.11], [-2.18, 1.26, 27.89], [-4.43, 2.58, 28.75], [-4.35, 7.55, 30.37], [-2.23, 1.27, 32.01], [-3.96, 2.97, 33.41], [-4.35, 5.02, 6.58], [-6.53, 6.28, 7.05], [-6.53, 3.77, 8.98], [-4.35, 5.02, 10.82], [-6.53, 6.28, 11.71], [-4.35, 5.03, 13.49], [-6.53, 6.28, 14.36], [-6.53, 3.77, 16.2], [-4.35, 5.03, 18.04], [-6.53, 6.28, 18.91], [-4.35, 5.03, 20.69], [-6.53, 6.28, 21.56], [-6.53, 3.77, 23.4], [-4.35, 5.03, 25.25], [-6.53, 6.28, 26.11], [-4.35, 5.03, 27.89], [-6.59, 6.22, 28.79], [-6.66, 3.75, 30.85], [-4.31, 5.04, 32.01], [-5.55, 6.84, 33.46], [-6.53, 1.26, 6.58], [-8.7, 2.51, 7.05], [-8.7, 0.0, 8.98], [-6.53, 1.26, 10.82], [0.0, 2.51, 11.71], [-6.53, 1.26, 13.49], [0.0, 2.51, 14.36], [0.0, 0.0, 16.2], [-6.53, 1.26, 18.04], [0.0, 2.51, 18.91], [-6.53, 1.26, 20.69], [0.0, 2.51, 21.56], [0.0, 0.0, 23.4], [-6.53, 1.26, 25.25], [0.0, 2.51, 26.11], [-6.53, 1.26, 27.89], [-8.65, 2.45, 28.79], [-8.58, 7.52, 30.85], [-6.97, 1.62, 33.3], [-0.99, 3.07, 33.46], [-8.7, 5.02, 6.58], [-2.17, 6.28, 7.05], [-2.17, 3.77, 8.98], [-8.7, 5.02, 10.82], [-2.18, 6.28, 11.71], [0.0, 5.03, 13.49], [-2.18, 6.28, 14.36], [-2.18, 3.77, 16.2], [0.0, 5.03, 18.04], [-2.18, 6.28, 18.91], [0.0, 5.03, 20.69], [-2.18, 6.28, 21.56], [-2.18, 3.77, 23.4], [0.0, 5.03, 25.25], [-2.18, 6.28, 26.11], [0.0, 5.03, 27.89], [-2.1, 6.35, 28.75], [-2.19, 3.78, 30.37], [-8.29, 5.39, 33.3], [-2.59, 6.74, 33.41], [-4.0, 2.35, 47.22], [-2.54, 3.86, 46.97], [-4.0, 4.41, 45.37], [-4.0, 2.26, 45.07], [-2.55, 2.77, 43.44], [-4.0, 4.37, 43.15], [-2.55, 4.87, 41.56], [-2.55, 2.72, 41.24], [-4.0, 3.22, 39.64], [-2.55, 4.83, 39.32], [-2.55, 1.57, 37.7], [-4.01, 3.18, 37.39], [-2.55, 3.68, 35.93], [-1.12, 5.26, 35.44], [-5.45, 6.12, 47.22], [-3.99, 0.09, 46.97], [-5.45, 0.64, 45.37], [-5.45, 6.02, 45.07], [-4.0, 6.54, 43.44], [-5.45, 0.6, 43.15], [-4.0, 1.11, 41.56], [-4.0, 6.48, 41.24], [-5.45, 6.99, 39.64], [-4.0, 1.07, 39.32], [-4.0, 5.34, 37.7], [-5.45, 6.95, 37.4], [-4.0, 7.44, 35.93], [-2.55, 1.53, 35.46], [-6.9, 2.35, 47.22], [-5.45, 3.86, 46.97], [-6.9, 4.41, 45.37], [-6.9, 2.26, 45.07], [-5.45, 2.77, 43.44], [-6.9, 4.37, 43.15], [-5.45, 4.87, 41.56], [-5.45, 2.72, 41.24], [-6.9, 3.22, 39.64], [-5.45, 4.83, 39.32], [-5.45, 1.56, 37.71], [-6.9, 3.17, 37.39], [-5.47, 3.67, 35.88], [-4.0, 5.3, 35.46], [-8.35, 6.12, 47.22], [-6.9, 0.09, 46.97], [-8.35, 0.64, 45.37], [-8.35, 6.02, 45.07], [-6.9, 6.54, 43.44], [-8.35, 0.6, 43.15], [-6.9, 1.11, 41.56], [-6.9, 6.48, 41.24], [-8.35, 6.99, 39.64], [-6.9, 1.06, 39.32], [-6.9, 5.32, 37.72], [-8.35, 6.94, 37.39], [-6.91, 7.4, 35.9], [-5.43, 1.5, 35.44], [-1.1, 2.35, 47.22], [-8.35, 3.86, 46.97], [-1.1, 4.41, 45.37], [-1.1, 2.26, 45.07], [-8.35, 2.77, 43.44], [-1.1, 4.37, 43.15], [-8.35, 4.87, 41.56], [-8.35, 2.72, 41.24], [-1.1, 3.22, 39.64], [-8.35, 4.83, 39.32], [-8.35, 1.55, 37.72], [-1.09, 3.18, 37.4], [-8.34, 3.63, 35.9], [-6.89, 5.28, 35.47], [-2.55, 6.12, 47.22], [-1.09, 0.09, 46.97], [-2.55, 0.64, 45.37], [-2.55, 6.02, 45.07], [-1.1, 6.54, 43.44], [-2.55, 0.6, 43.15], [-1.1, 1.11, 41.56], [-1.1, 6.48, 41.24], [-2.55, 6.99, 39.64], [-1.1, 1.06, 39.32], [-1.1, 5.33, 37.71], [-2.54, 6.95, 37.39], [-1.08, 7.44, 35.88], [-8.37, 1.51, 35.47]], "largest_force_eV_per_A": 0.064}, "notes_on_the_results": {"warnings": ["The Fermi level has reached r²SCAN's own conduction band, whose carriers hold it back, so the barriers are less sure. The edges are read just behind the relaxed atoms.", "A negative barrier's size isn't reliable, since the edges were corrected after the charge had settled, and the k-mesh misses the band's extremum. It means that there is little or no barrier, and that the other is about the gap."]}, "run_times": ["structure search with the learned potential PET-MAD and D3 (164 atoms): 213 s on 16 vCPUs (AMD EPYC).", "r²SCAN+rVV10 potentials and edges of a bulk crystal in our DFT code (5 atoms): 6 s on 16 vCPUs (AMD EPYC).", "HSE06 band edges of a bulk crystal in our DFT code (5 atoms): 7 s on 16 vCPUs (AMD EPYC).", "r²SCAN+rVV10 relaxation of a slab in our DFT code, 3 runs (80 to 164 atoms): 38 to 604 s each on 16 vCPUs (AMD EPYC, Intel Xeon).", "r²SCAN+rVV10 single point of a slab in our DFT code, 3 runs (80 to 164 atoms): 70 to 532 s each on 16 vCPUs (AMD EPYC)."]}